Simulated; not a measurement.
{"formula": "Ba3Ga10GeO20", "space_group": "C2/m", "property": "Bader charges", "method": {"name": "r²SCAN, with Bader's analysis of the density", "program": "our DFT code", "known_error": "In our tests on over 100 crystals, our DFT code's and VASP's mean charges of an element differed by 0.01 e in the median, and by about 0.3 e at most, in perchlorates, where our DFT code's match a calculation with all the electrons."}, "notes": ["Sites are numbered by element in the order of the structure's list, and are given only where an element's atoms differ by 0.05 e or more.", "A Bader charge is not an oxidation state: in a salt it's usually smaller, and in an alloy it also counts how the atoms share the space.", "Our own script averages the atoms' charges, and gives any maximum of the density on a bond between two like atoms of a non-metal or metalloid to those atoms.", "The remaining notes are on the crystal's structure and ground state.", "The gap in r²SCAN is typically 20 to 30% too narrow, by our tests."], "values": {"mean_charges_e": {"Ba": 1.65, "Ga": 1.95, "Ge": 2.53, "O": -1.35}, "charges_of_unlike_sites_e": {"Ga1": 2.02, "Ga2": 1.93, "Ga3": 1.92}, "mean_basin_volumes_Å3": {"Ba": 24.4, "Ga": 8.4, "Ge": 6.1, "O": 14.4}}, "structure": {"cell": {"a": 15.949, "b": 11.693, "c": 5.088, "beta": 107.54}, "sites": [["Ba", "2a", 0, 0, 0], ["Ba", "4i", 0.281, 0, 0.2581], ["Ga", "4h", 0, 0.367, 0.5], ["Ga", "8j", 0.1371, 0.289, 0.1662], ["Ga", "8j", 0.1458, 0.1382, 0.6607], ["Ge", "2b", 0, 0.5, 0], ["O", "4i", 0.098, 0, 0.5259], ["O", "4i", 0.4375, 0, 0.625], ["O", "8j", 0.0696, 0.3851, 0.8954], ["O", "8j", 0.0843, 0.2567, 0.4394], ["O", "8j", 0.1408, 0.1473, 0.0165], ["O", "8j", 0.2388, 0.3653, 0.3264]], "relaxed_in": "r²SCAN", "starting_structure": "a guess, made by putting other elements into another crystal's structure, and relaxing or resizing it with learned potentials"}, "ground_state": {"method": "r²SCAN", "program": "our DFT code", "energy_above_hull_meV_per_atom": 0, "magnetic_order": "none"}, "run_times": {"this_property": ["Our DFT code, r²SCAN single point with Bader charges (34 atoms, 96 k-points): 28 s on 16 vCPUs (AMD EPYC)."]}}